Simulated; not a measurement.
{"property": "how strain changes a point defect's energies", "host": "anatase TiO2", "formula": "TiO2", "defect": "N on a site of O", "symbol": "N_O", "method": "Plane-wave PAW DFT, in a supercell of 162 sites with one k-point away from Γ, Gaussian smearing of 0.01 eV and no symmetry, at 0 K and without vibrations, dispersion or spin–orbit coupling. Each charge starts from its own lowest site, structure and spin, which a search of many sites, rebonded shapes and random moves had found in r²SCAN and HSE06, without strain and with an older build. HSE06 relaxed the atoms to 0.005 eV/Å without strain, and to 0.01 at each strain of the series. DD-r²SCAN and r²SCAN each moved the atoms again, without strain. Each method has its own lattice and elastic constants, and its cutoff's middle is 510 eV in HSE06, 570 eV in DD-r²SCAN and 570 eV in r²SCAN. DD-r²SCAN is a dielectric-dependent global hybrid on r²SCAN, whose 16.6% of exact exchange is the inverse of r²SCAN's optical permittivity. Each relaxed cell was searched for lower electronic states. A strained one starts from the unstrained structure and magnetic order, so another form may come lower under strain. Dipoles come from the stress less the perfect supercell's, averaged over the defect's own symmetry. Charged formation energies have Kumagai and Oba's correction, with r²SCAN's static permittivity and its slope in the strain. Their dipoles take the band edge's own slope, in place of the program's estimated offset.", "known_error": "Against measurements, and as a share of their mean size, HSE06 missed the volumes of 12 dopants in Si, Ge, GaAs and diamond by 20% on average, the pressure shifts of 16 levels in Si, Ge, GaAs and InP by 19%, and the traceless dipoles of 6 defects in Si and diamond by 26%, with every clear sign right. Most of those levels' shifts are largely the band's own. No other host was checked, and so no oxide or nitride.", "definitions": "Strain and stress are positive in tension. The conventional cell's a lies along x and its b in the plane of x and y, and tensors are listed as xx, yy, zz, yz, xz and xy. The elastic dipole is minus the formation energy's slope in the strain, with the atoms' chemical potentials fixed. The relaxation volume is that energy's slope in the pressure, where 1 Å³ is 6.24 meV/GPa. It's the crystal's change of volume at a fixed number of sites. An atom's listed neighbours are only its nearest, and may leave out bonds that are over about a tenth longer. A charged defect's values depend on where its electrons go, and have the Fermi level tied to the valence band's top unless they name the conduction band. Where a strain splits either edge, dipoles and slopes take its mean, while the series takes the highest valence state and the lowest conduction one. Under biaxial strain the crystal is a film on the named plane with a free face, and under uniaxial stress a bar along the named direction with free sides, both by linear elasticity. Slopes are for the printed orientation under each equivalent plane or direction. The series takes at each sign the one that lowers the energy most, as if the defect could turn. The values hold only for the printed form and its copies under the host's symmetry. Any form on an unlike site or along an unlike bond wasn't strained, though it can lie close in energy and have slopes of the other sign.", "notes": ["This host's static permittivity grows quickly under tension, and its inverse is extrapolated linearly, so charged states' values there are less sure.", "By the search it can also take the charge +5 and +7, at which it wasn't strained."], "host_crystal": {"space_group": "I4_1/amd", "a_b_c_Å": {"HSE06": [3.759, 3.759, 9.586], "DD-r²SCAN": [3.758, 3.758, 9.541], "r²SCAN": [3.777, 3.777, 9.581]}, "volume_per_atom_Å3": {"HSE06": 11.29, "DD-r²SCAN": 11.23, "r²SCAN": 11.39}, "bulk_modulus_GPa": {"HSE06": 201, "DD-r²SCAN": 204, "r²SCAN": 189}, "elastic_constants_in_HSE06_GPa": {"C11": 371, "C12": 164, "C13": 159, "C33": 227, "C44": 53, "C66": 67}, "band_gap_eV": {"HSE06": 3.71, "DD-r²SCAN": 4.0, "r²SCAN": 2.52}, "gap_under_pressure_meV_per_GPa": {"HSE06": -1.3, "DD-r²SCAN": -1.5, "r²SCAN": -3.4}, "dipole_to_add_per_unit_charge_for_the_conduction_band_in_HSE06_eV": [3.4, 3.4, -2.6, 0.0, 0.0, 0.0]}, "states": [{"charge": -1, "net_spin_μB": 0, "structure_in_HSE06": {"point_group_within_0.1_Å": "mm2", "in_words": "One N has 3 Ti at 1.87 to 1.90 Å, and lies on a site of O, which in the perfect crystal has 3 neighbours at a mean 1.94 Å.", "nearest_atoms_Å": ["N 0.00 0.00 0.00", "Ti 1.83 0.00 0.39", "Ti -1.83 0.00 0.39", "Ti 0.00 0.00 -1.90"]}, "Bader_charges_and_volumes_in_HSE06": "N -1.40 e and 14.8 Å³; the perfect host's O -1.23 e and 13.6 Å³; the perfect host's Ti +2.45 e and 6.8 Å³", "elastic_dipole_eV": {"HSE06": [6.4, 2.9, 0.7, 0.0, 0.0, 0.0], "DD-r²SCAN": [6.5, 2.8, 0.7, 0.0, 0.0, 0.0], "r²SCAN": [6.1, 2.5, 0.3, 0.0, 0.0, 0.0]}, "relaxation_volume_Å3": {"HSE06": 1.7, "DD-r²SCAN": 1.7, "r²SCAN": 1.4}, "relaxation_volume_with_the_Fermi_level_at_the_conduction_band_Å3": {"HSE06": 2.0, "DD-r²SCAN": 1.9, "r²SCAN": 2.0}, "slopes_of_the_formation_energy": {"meV_per_%_of_biaxial_strain": {"(0 0 1)": {"HSE06": -83, "DD-r²SCAN": -83, "r²SCAN": -82}}, "meV_per_%_of_strain_under_uniaxial_stress": {"[1 0 0]": {"HSE06": -54, "DD-r²SCAN": -55, "r²SCAN": -55}, "[0 1 0]": {"HSE06": -12, "DD-r²SCAN": -11, "r²SCAN": -12}}}}], "agreement_of_the_methods": "Each of the defect's volumes and slopes has 3 methods. Of the 5 that aren't close to zero, they agree on every sign, and their range is a median 3% of the largest size.", "series_in_HSE06": {"hydrostatic_pressure": {"volume_change_%": [-1.5, 0.0, 1.5], "pressure_GPa": [3.09, 0.0, -2.93], "band_gap_eV": [3.703, 3.708, 3.711], "charge_-1": {"change_in_formation_energy_meV": [33, 0, -35], "mean_distance_from_N_to_its_3_nearest_Ti_Å": [1.873, 1.879, 1.885]}}, "biaxial_strain_on_(0 0 1)": {"strain_%": [-2.0, -1.0, 0.0, 1.0, 2.0], "stress_GPa": [-6.25, -3.12, 0.0, 3.17, 6.36], "volume_change_per_unit_strain": 0.6, "band_gap_eV": [3.934, 3.819, 3.708, 3.61, 3.522], "rise_of_the_valence_top_beyond_its_mean_slope_meV": [-16, -7, 0, -5, -17], "charge_-1": {"change_in_formation_energy_meV": [177, 89, 0, -80, -156], "mean_distance_from_N_to_its_3_nearest_Ti_Å": [1.872, 1.876, 1.879, 1.882, 1.885]}}, "uniaxial_stress_along_[1 0 0]_unless_another_is_named": {"strain_%": [-1.0, 0.0, 1.0], "stress_GPa": [-2.52, 0.0, 2.47], "volume_change_per_unit_strain": 0.24, "band_gap_eV": [3.755, 3.708, 3.671], "rise_of_the_valence_top_beyond_its_mean_slope_meV": [-5, 0, -3], "charge_-1": {"direction": ["[0 1 0]", null, "[1 0 0]"], "change_in_formation_energy_meV": [17, 0, -51], "mean_distance_from_N_to_its_3_nearest_Ti_Å": [1.879, 1.879, 1.882]}}}, "run_times": ["HSE06 relaxation and search for lower states of the perfect supercell, in the DFT code (162 atoms): 39 s on one H200.", "HSE06 relaxation and search for lower states, in the DFT code (162 atoms): 48 s on one H200.", "HSE06 relaxations and searches for lower states under strain of the perfect supercell, in the DFT code, 3 runs (162 atoms): 61 to 113 s each on one H200.", "HSE06 relaxations and searches for lower states under strain of the perfect supercell, in the DFT code (162 atoms): 71 s on one H100.", "HSE06 relaxations and searches for lower states under strain, in the DFT code (162 atoms): 229 s on one H200.", "DD-r²SCAN relaxation and search for lower states of the perfect supercell, in the DFT code (162 atoms): 51 s on one H200.", "DD-r²SCAN relaxation and search for lower states, in the DFT code (162 atoms): 63 s on one H200.", "r²SCAN relaxation and search for lower states of the perfect supercell, in the DFT code (162 atoms): 199 s on 8 vCPUs (AMD EPYC).", "r²SCAN relaxation and search for lower states, in the DFT code (162 atoms): 365 s on 8 vCPUs (AMD EPYC)."]}